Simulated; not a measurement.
{"material": "P6₃/mmc Zn(0001) on I-42d AgAlTe₂(101)", "family": "metals on semiconductors and insulators", "design": {"substrate": "AgAlTe2", "film": "Zn", "fit": 1}, "method": "One abrupt interface between two stoichiometric slabs in vacuum, at 0 K, with the film strained to the substrate. Indices are on the axes of each space group's standard setting. Each crystal was relaxed beforehand in r²SCAN+rVV10 in VASP. The learned potential PET-MAD ranked its faces and endings, and with D3 chose the arrangement, and but for magnetic metals and some other magnets set the film's thinning and inner displacements and each slab's far face, which DFT holds as they are. r²SCAN+rVV10 in our DFT code (PAW, 480 eV, dipole correction) relaxed up to 6 Å on each side of the interface, and the same atoms of each slab alone, for up to three pairs of endings. The values are those of the pair with the highest work of separation less the cost of its two cuts, which is the potential's less what the bare slabs gain in DFT. Band edges are those of the unstrained bulk crystals in HSE06, plus any spin–orbit shift from r²SCAN in VASP, lined up by the atoms' potentials in each slab's middle, and followed to the interface along any field there.", "check_against_measurements": {"summary": "The barriers were compared with published measurements on 249 pairs, whatever face was measured and with a pair's two barriers related by its measured gap, and were 0.45 eV off for electrons and 0.53 for holes (root mean square), with the largest misses on wide gaps. Their differences between two substrates under one metal beat predicting none, though for electrons only narrowly without the gaps of over 5 eV, but those between two metals on one substrate didn't: they were 0.44 eV off against 0.38, though 70% of those measured at 0.2 eV or more had the right sign. The works were compared with those of 62 pairs, mostly from liquid drops on ceramics or glass and then raised by 28% (the median by which the solid metals' calculated surface energies exceed their liquids' measured surface tensions), and were 0.76 J/m² too high on average, most of all on nitrides, SiC and diamond, and their differences were worse than predicting none (1.04 against 0.54 J/m²). The dipole is unchecked. Where two metals' barriers were calculated to differ by 0.65 eV or more, the measured difference was typically a third of that, so a ranking of metals is the calculation's, and may not hold in real contacts. The 25 electron barriers that were calculated at 0.6 eV or less, with 1.5 eV or more for holes, were 0.5 eV too low on average. About a fifth of the library was added after this comparison: most of its magnets, ordered alloys and semimetals, every crystal of over 24 atoms, and those with Pr, Nd or a noble gas. Eleven electron barriers with those metals, seven of them Cr's, were then 0.77 eV off, or 0.43 without Cr on BN, which was 2.2 eV too low. Three more were stopped unfinished.", "properties": {"electron barrier": {"bar": "missed, with an error in a change of substrate of 0.63 eV, against a bar of 0.40 and 1.31 for predicting no change", "least_change_taken_as_resolved": "0.65 eV"}, "hole barrier": {"bar": "missed, with an error in a change of substrate of 0.80 eV, against a bar of 0.40 and 1.71 for predicting no change", "least_change_taken_as_resolved": "0.8 eV"}}, "failed": {"a barrier's change between two metals on one substrate": "an error of 0.44 eV, against a bar of 0.40 and 0.38 for predicting no change", "work of separation": "an error in a change of 1.04 J/m², against a bar of 0.45 and 0.54 for predicting no change"}}, "warnings": ["Nothing tests how far the two crystals would react in time, or whether this interface could be grown. Other faces, endings or oxygen contents can give very different values."], "caution": "Some of these results are doubtful; see the notes after them.", "substrate": {"formula": "AgAlTe2", "space_group": "I-42d", "lattice_lengths_A": [6.338, 6.338, 12.03], "face": "(101)", "cells_in_the_ending": 1, "outer_planes_before_relaxing": "Ag, Te at 0.7 Å, Ag at 1.4 Å, Te at 2.2 Å", "on_the_relaxed_bare_face": "each element's outermost atom lies at a depth of 0.0 Å for Te, 0.7 Å for Ag and 2.3 Å for Al", "hse06_gap_eV": 1.96, "r2scan_rvv10_gap_without_spin_orbit_coupling_eV": 1.71, "spin_orbit_coupling_included": true, "bare_ionisation_energy_eV": 5.44, "bare_electron_affinity_eV": 3.47}, "film": {"formula": "Zn", "space_group": "P6_3/mmc", "lattice_lengths_A": [2.628, 2.628, 4.727], "face": "(0001)", "cells_in_the_ending": 1, "outer_planes_before_relaxing": "Zn, Zn at 2.4 Å", "note": "The lattice lengths are the unstrained crystal's, and the bare levels the strained film's.", "bare_work_function_eV": 4.29}, "fit": "21 cells of Zn(0001) on 3 of AgAlTe₂(101), with [1-870] along [1-3-1], in 129.3 Å² and 201 atoms; the film is strained by +3.4% and −0.4% in the plane and −3.5% along its normal", "values": {"electron_barrier_eV": 1.12, "hole_barrier_eV": 0.84, "work_of_separation_J_per_m2": 0.61, "shortest_distance_across_A": 2.58, "interface_dipole_eV": -0.31}, "standard_errors": {}, "definitions": {"electron_barrier_eV": "The substrate's conduction edge less the Fermi level.", "hole_barrier_eV": "The Fermi level less the substrate's valence edge.", "work_of_separation_J_per_m2": "The energy to part the interface into two relaxed slabs, with the film still strained.", "shortest_distance_across_A": "The shortest distance between an atom of the substrate and one of the film.", "interface_dipole_eV": "How far joining raises the film's levels against the substrate's, from where a common vacuum level puts them."}, "search": ["the learned potential PET-MAD, with D3's dispersion, relaxed 32 placings of 2 pairs of endings, and has a work of separation of 0.75 J/m² for this one", "AgAlTe₂ ends, before relaxing and in one cell of its face, in Ag, Te at 0.7 Å, Ag at 1.4 Å, Te at 2.2 Å", "Zn ends, before relaxing and in one cell of its face, in Zn, Zn at 2.4 Å"], "other_endings": ["in the same DFT with AgAlTe₂ ending in Te, Al at 0.6 Å, Te at 1.3 Å, Al at 2.0 Å, which ranks 0.26 J/m² behind: electron barrier 1.19 eV, hole barrier 0.77 eV, dipole −0.49 eV and work of separation 0.36 J/m², with a bare ionisation energy of 5.55 eV for AgAlTe₂ and Zn–Al nearest across (its joined cell's furthest atom, of Te, moved 0.70 Å)"], "bonding": "shortest distance across 2.58 Å (Zn–Ag, the film's atom first); contacts within 1.17 times their covalent radii and 0.7 Å of both atoms' shortest: Zn–Ag 13.9 per nm² at 2.58–3.03 Å, Zn–Te 3.1 per nm² at 2.73–2.89 Å", "structure": {"cell_A": [[9.507, 6.799, 0.0], [-9.507, 6.799, 0.0], [0.0, 0.0, 46.08]], "symbols": "Te Al Te Al Te Ag Te Ag Te Al Te Al Te Ag Te Ag Te Al Te Al Te Ag Te Ag Te Al Te Al Te Ag Te Ag Te Al Te Al Te Ag Te Ag Te Al Te Al Te Ag Te Ag Te Al Te Al Te Ag Te Ag Te Al Te Al Te Ag Te Ag Te Al Te Al Te Ag Te Ag Te Al Te Al Te Ag Te Ag Te Al Te Al Te Ag Te Ag Te Al Te Al Te Ag Te Ag Zn Zn Zn Zn Zn Zn Zn Zn Zn Zn Zn Zn Zn Zn Zn Zn Zn Zn Zn Zn Zn Zn Zn Zn Zn Zn Zn Zn Zn Zn Zn Zn Zn Zn Zn Zn Zn Zn Zn Zn Zn Zn Zn Zn Zn Zn Zn Zn Zn Zn Zn Zn Zn Zn Zn Zn Zn Zn Zn Zn Zn Zn Zn Zn Zn Zn Zn Zn Zn Zn Zn Zn Zn Zn Zn Zn Zn Zn Zn Zn Zn Zn Zn Zn Zn Zn Zn Zn Zn Zn Zn Zn Zn Zn Zn Zn Zn Zn Zn Zn Zn Zn Zn Zn Zn", "substrate_atoms": 96, "positions_from_the_learned_potential_A": [[-1.51, 7.98, 6.98], [-0.42, 9.89, 8.23], [-4.7, 5.38, 7.93], [3.17, 7.31, 8.85], [1.71, 9.44, 9.58], [-6.19, 4.86, 10.23], [-1.74, 6.78, 11.0], [-0.02, 8.86, 11.68], [-4.75, 4.2, 12.52], [-0.0, 13.01, 13.11], [1.71, 8.28, 13.81], [3.17, 10.35, 14.51], [1.58, 12.36, 15.1], [-0.0, 7.69, 15.91], [-1.71, 9.76, 16.61], [-0.0, 11.83, 17.32], [1.58, 7.16, 18.13], [3.17, 9.17, 18.72], [1.71, 11.24, 19.42], [-6.34, 6.51, 20.12], [-1.58, 8.51, 20.71], [-0.0, 10.64, 21.52], [-4.88, 5.91, 22.22], [3.17, 7.98, 22.92], [1.59, 10.13, 23.69], [-6.36, 5.36, 24.32], [-1.58, 7.26, 25.14], [-0.13, 9.43, 25.55], [-4.69, 4.75, 26.29], [-2.56, 6.37, 27.73], [1.47, 8.48, 27.36], [2.67, 10.9, 27.95], [-7.85, 7.98, 6.98], [2.75, 3.09, 8.23], [-1.53, 12.18, 7.93], [-3.16, 7.31, 8.85], [-4.62, 9.44, 9.58], [6.48, 4.86, 10.23], [-8.07, 6.78, 11.0], [-6.36, 8.86, 11.68], [-1.58, 11.0, 12.52], [3.17, 6.21, 13.11], [-4.62, 8.28, 13.81], [-3.17, 10.35, 14.51], [4.75, 5.56, 15.1], [-6.34, 7.69, 15.91], [1.46, 2.96, 16.61], [3.17, 5.03, 17.32], [-4.75, 7.16, 18.13], [-3.17, 9.17, 18.72], [4.88, 4.44, 19.42], [6.34, 6.51, 20.12], [1.58, 1.72, 20.71], [3.17, 3.84, 21.52], [7.79, 5.91, 22.22], [-3.17, 7.98, 22.92], [-4.71, 10.13, 23.68], [6.37, 5.35, 24.34], [-7.9, 7.33, 25.16], [3.16, 2.62, 25.6], [-1.48, 11.58, 26.32], [-8.99, 6.55, 27.7], [-4.65, 8.69, 27.42], [5.75, 4.52, 27.96], [4.82, 7.98, 6.98], [-3.58, 3.09, 8.23], [1.63, 5.38, 7.93], [0.0, 0.51, 8.85], [-1.45, 2.64, 9.58], [0.15, 4.86, 10.23], [4.6, 6.78, 11.0], [6.32, 8.86, 11.68], [1.58, 4.2, 12.52], [-3.17, 6.21, 13.11], [-1.46, 1.48, 13.81], [-0.0, 3.55, 14.51], [-1.58, 5.56, 15.1], [6.34, 7.69, 15.91], [4.62, 9.76, 16.61], [-3.17, 5.03, 17.32], [7.92, 7.16, 18.13], [-0.0, 2.37, 18.72], [-1.46, 4.44, 19.42], [-0.0, 6.51, 20.12], [4.75, 8.51, 20.71], [-3.17, 3.84, 21.52], [1.46, 5.91, 22.22], [-0.0, 1.18, 22.92], [-1.53, 3.35, 23.67], [0.05, 5.35, 24.34], [4.85, 7.36, 25.13], [-3.2, 2.69, 25.57], [1.9, 4.86, 26.16], [3.97, 6.82, 27.77], [-1.49, 2.15, 27.46], [-0.09, 4.54, 28.01], [2.8, 3.08, 39.1], [-5.34, 9.12, 36.78], [2.81, 3.08, 34.53], [-5.35, 9.12, 32.26], [2.73, 3.08, 30.06], [-5.35, 7.61, 39.1], [-3.98, 6.85, 36.78], [-5.33, 7.61, 34.53], [-3.99, 6.84, 32.26], [-5.41, 7.63, 29.86], [-1.27, 5.34, 39.1], [0.09, 4.59, 36.78], [-1.26, 5.34, 34.53], [0.09, 4.59, 32.35], [-1.35, 5.38, 30.07], [0.09, 3.08, 39.1], [1.45, 2.32, 36.78], [0.1, 3.08, 34.53], [1.44, 2.32, 32.39], [0.13, 3.04, 30.18], [-8.06, 7.61, 39.1], [-6.7, 6.85, 36.78], [-8.05, 7.61, 34.53], [-6.7, 6.87, 32.3], [-8.05, 7.62, 29.99], [-6.7, 5.34, 39.1], [-5.34, 4.59, 36.78], [-6.69, 5.34, 34.53], [-5.32, 4.58, 32.33], [-6.65, 5.41, 30.14], [-3.99, 5.34, 39.1], [-2.62, 4.59, 36.78], [-3.98, 5.34, 34.53], [-2.64, 4.57, 32.25], [-4.03, 5.38, 29.87], [-2.63, 3.08, 39.1], [-1.26, 2.32, 36.78], [-2.62, 3.08, 34.53], [-1.32, 2.31, 32.2], [-2.73, 3.11, 29.81], [8.24, 7.61, 39.1], [-9.41, 6.85, 36.78], [8.25, 7.61, 34.53], [-9.42, 6.86, 32.3], [8.24, 7.54, 29.94], [0.09, 12.14, 39.1], [1.45, 11.39, 36.78], [0.1, 12.14, 34.53], [1.45, 11.39, 32.3], [0.1, 12.08, 29.96], [4.16, 9.88, 39.1], [5.53, 9.12, 36.78], [4.17, 9.88, 34.53], [5.52, 9.1, 32.3], [4.19, 9.87, 30.03], [5.52, 7.61, 39.1], [6.88, 6.85, 36.78], [5.53, 7.61, 34.53], [6.87, 6.86, 32.3], [5.52, 7.58, 29.91], [6.88, 5.34, 39.1], [-1.26, 11.39, 36.78], [6.89, 5.34, 34.53], [-1.25, 11.39, 32.33], [6.95, 5.37, 30.11], [-1.27, 9.88, 39.1], [0.09, 9.12, 36.78], [-1.26, 9.88, 34.53], [0.1, 9.09, 32.29], [-1.27, 9.87, 30.07], [1.44, 9.88, 39.1], [2.81, 9.12, 36.78], [1.46, 9.88, 34.53], [2.82, 9.11, 32.25], [1.41, 9.87, 30.04], [2.8, 7.61, 39.1], [4.17, 6.85, 36.78], [2.81, 7.61, 34.53], [4.18, 6.83, 32.31], [2.82, 7.59, 30.1], [4.16, 5.34, 39.1], [5.53, 4.59, 36.78], [4.17, 5.34, 34.53], [5.51, 4.6, 32.33], [4.09, 5.28, 29.94], [-3.99, 9.88, 39.1], [-2.62, 9.12, 36.78], [-3.98, 9.88, 34.53], [-2.59, 9.12, 32.35], [-3.95, 9.88, 30.16], [-2.63, 7.61, 39.1], [-1.26, 6.85, 36.78], [-2.62, 7.61, 34.53], [-1.25, 6.85, 32.29], [-2.6, 7.67, 30.08], [0.09, 7.61, 39.1], [1.45, 6.85, 36.78], [0.1, 7.61, 34.53], [1.41, 6.86, 32.25], [-0.04, 7.59, 29.48], [1.44, 5.34, 39.1], [2.81, 4.59, 36.78], [1.46, 5.34, 34.53], [2.78, 4.6, 32.3], [1.43, 5.39, 29.99]], "relaxed_positions_A": [[-1.51, 7.98, 6.98], [-0.42, 9.89, 8.23], [-4.7, 5.38, 7.93], [3.17, 7.31, 8.85], [1.71, 9.44, 9.58], [-6.19, 4.86, 10.23], [-1.74, 6.78, 11.0], [-0.02, 8.86, 11.68], [-4.75, 4.2, 12.52], [0.0, 13.01, 13.11], [1.71, 8.28, 13.81], [3.17, 10.35, 14.51], [1.58, 12.36, 15.1], [0.0, 7.69, 15.91], [-1.71, 9.76, 16.61], [0.0, 11.83, 17.32], [1.58, 7.16, 18.13], [3.17, 9.17, 18.72], [1.71, 11.24, 19.42], [-6.34, 6.51, 20.12], [-1.58, 8.51, 20.71], [0.0, 10.64, 21.52], [-4.88, 5.91, 22.22], [3.17, 7.98, 22.92], [1.58, 10.12, 23.68], [-6.37, 5.35, 24.32], [-1.6, 7.24, 25.13], [-0.14, 9.4, 25.55], [-4.7, 4.74, 26.28], [-2.43, 6.32, 27.8], [1.46, 8.45, 27.34], [2.71, 10.84, 27.97], [-7.85, 7.98, 6.98], [2.75, 3.09, 8.23], [-1.53, 12.18, 7.93], [-3.16, 7.31, 8.85], [-4.62, 9.44, 9.58], [6.48, 4.86, 10.23], [-8.07, 6.78, 11.0], [-6.36, 8.86, 11.68], [-1.58, 11.0, 12.52], [3.17, 6.21, 13.11], [-4.62, 8.28, 13.81], [-3.17, 10.35, 14.51], [4.75, 5.56, 15.1], [-6.34, 7.69, 15.91], [1.46, 2.96, 16.61], [3.17, 5.03, 17.32], [-4.75, 7.16, 18.13], [-3.17, 9.17, 18.72], [4.88, 4.44, 19.42], [6.34, 6.51, 20.12], [1.58, 1.72, 20.71], [3.17, 3.84, 21.52], [7.79, 5.91, 22.22], [-3.17, 7.98, 22.92], [-4.71, 10.13, 23.66], [6.36, 5.34, 24.34], [-7.92, 7.32, 25.16], [3.16, 2.59, 25.6], [-1.47, 11.56, 26.31], [-8.95, 6.5, 27.75], [-4.6, 8.63, 27.34], [5.79, 4.43, 27.99], [4.82, 7.98, 6.98], [-3.58, 3.09, 8.23], [1.63, 5.38, 7.93], [0.0, 0.51, 8.85], [-1.45, 2.64, 9.58], [0.15, 4.86, 10.23], [4.6, 6.78, 11.0], [6.32, 8.86, 11.68], [1.58, 4.2, 12.52], [-3.17, 6.21, 13.11], [-1.46, 1.48, 13.81], [0.0, 3.55, 14.51], [-1.58, 5.56, 15.1], [6.34, 7.69, 15.91], [4.62, 9.76, 16.61], [-3.17, 5.03, 17.32], [7.92, 7.16, 18.13], [0.0, 2.37, 18.72], [-1.46, 4.44, 19.42], [0.0, 6.51, 20.12], [4.75, 8.51, 20.71], [-3.17, 3.84, 21.52], [1.46, 5.91, 22.22], [0.0, 1.18, 22.92], [-1.55, 3.34, 23.66], [0.04, 5.33, 24.34], [4.82, 7.34, 25.14], [-3.22, 2.68, 25.57], [1.9, 4.84, 26.15], [4.07, 6.84, 27.85], [-1.48, 2.17, 27.43], [-0.02, 4.49, 28.06], [2.82, 3.08, 39.2], [-5.33, 9.12, 36.87], [2.83, 3.08, 34.63], [-5.33, 9.11, 32.3], [2.78, 3.08, 30.13], [-5.33, 7.61, 39.2], [-3.97, 6.86, 36.87], [-5.32, 7.61, 34.63], [-3.97, 6.87, 32.32], [-5.37, 7.63, 29.75], [-1.26, 5.35, 39.2], [0.11, 4.59, 36.87], [-1.25, 5.35, 34.63], [0.1, 4.61, 32.42], [-1.3, 5.38, 30.14], [0.1, 3.08, 39.2], [1.46, 2.32, 36.87], [0.11, 3.08, 34.63], [1.47, 2.33, 32.45], [0.17, 3.04, 30.26], [-8.05, 7.61, 39.2], [-6.68, 6.86, 36.87], [-8.04, 7.61, 34.63], [-6.68, 6.88, 32.34], [-8.01, 7.63, 30.02], [-6.69, 5.35, 39.2], [-5.33, 4.59, 36.87], [-6.68, 5.35, 34.63], [-5.31, 4.6, 32.38], [-6.64, 5.42, 30.15], [-3.97, 5.35, 39.2], [-2.61, 4.59, 36.87], [-3.96, 5.35, 34.63], [-2.63, 4.59, 32.32], [-3.98, 5.38, 29.98], [-2.62, 3.08, 39.2], [-1.25, 2.32, 36.87], [-2.6, 3.08, 34.63], [-1.31, 2.32, 32.25], [-2.66, 3.1, 29.83], [8.25, 7.61, 39.2], [-9.4, 6.86, 36.87], [8.26, 7.61, 34.63], [-9.4, 6.88, 32.35], [8.27, 7.57, 29.94], [0.1, 12.14, 39.2], [1.46, 11.39, 36.87], [0.11, 12.14, 34.63], [1.47, 11.41, 32.36], [0.11, 12.1, 30.05], [4.17, 9.88, 39.2], [5.54, 9.12, 36.87], [4.19, 9.88, 34.63], [5.53, 9.12, 32.37], [4.22, 9.87, 30.08], [5.53, 7.61, 39.2], [6.9, 6.86, 36.87], [5.54, 7.61, 34.63], [6.89, 6.88, 32.34], [5.54, 7.6, 30.02], [6.89, 5.35, 39.2], [-1.25, 11.39, 36.87], [6.9, 5.35, 34.63], [-1.24, 11.4, 32.39], [6.95, 5.37, 30.13], [-1.26, 9.88, 39.2], [0.11, 9.12, 36.87], [-1.25, 9.88, 34.63], [0.11, 9.11, 32.31], [-1.26, 9.87, 30.08], [1.46, 9.88, 39.2], [2.82, 9.12, 36.87], [1.47, 9.88, 34.63], [2.82, 9.13, 32.33], [1.43, 9.87, 30.06], [2.82, 7.61, 39.2], [4.18, 6.86, 36.87], [2.83, 7.61, 34.63], [4.19, 6.85, 32.37], [2.83, 7.59, 30.17], [4.17, 5.35, 39.2], [5.54, 4.59, 36.87], [4.19, 5.35, 34.63], [5.54, 4.61, 32.38], [4.14, 5.28, 30.01], [-3.97, 9.88, 39.2], [-2.61, 9.12, 36.87], [-3.96, 9.88, 34.63], [-2.58, 9.13, 32.42], [-3.95, 9.85, 30.2], [-2.62, 7.61, 39.2], [-1.25, 6.86, 36.87], [-2.6, 7.61, 34.63], [-1.24, 6.87, 32.34], [-2.57, 7.66, 30.12], [0.1, 7.61, 39.2], [1.46, 6.86, 36.87], [0.11, 7.61, 34.63], [1.43, 6.87, 32.32], [0.04, 7.59, 29.52], [1.46, 5.35, 39.2], [2.82, 4.59, 36.87], [1.47, 5.35, 34.63], [2.81, 4.61, 32.38], [1.48, 5.38, 30.07]], "largest_force_eV_per_A": 0.018}, "notes_on_the_results": {"known_limit": "Against measurements of liquid metals on crystals with a gap, this method's works of separation did worse than predicting no change. They are those of ideal, clean faces, and can be many times the measured ones, above all on diamond, SiC and nitrides. Our DFT code often warns that a k-mesh, which is shifted off Γ, lacks the crystal's symmetry. For 107 bulk crystals with that warning, the HSE06 gaps were within 0.1 eV of VASP's. Its effect on the slabs is untested. ", "warnings": ["Alone, the slab of AgAlTe₂ has rearranged, moving an atom of Ag by 1.3 Å. Its bare levels are that slab's, and the work is measured against it."]}, "run_times": ["structure search with the learned potential PET-MAD and D3 (201 atoms): 264 s on 16 vCPUs (Intel Xeon).", "r²SCAN+rVV10 potentials and edges of a bulk crystal in our DFT code (8 atoms): 5 s on 16 vCPUs (AMD EPYC).", "HSE06 band edges of a bulk crystal in our DFT code (8 atoms): 17 s on 16 vCPUs (AMD EPYC).", "r²SCAN+rVV10 relaxation of a slab in our DFT code, 5 runs (96 to 201 atoms): 77 to 963 s each on 16 vCPUs (AMD EPYC, Intel Xeon).", "r²SCAN+rVV10 single point of a slab in our DFT code, 2 runs (201 atoms): 347 to 739 s each on 60 vCPUs (AMD EPYC, Intel Xeon).", "r²SCAN+rVV10 single point of a slab in our DFT code, 3 runs (96 to 105 atoms): 58 to 501 s each on 16 vCPUs (AMD EPYC, Intel Xeon)."]}